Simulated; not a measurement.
{"material": "F-43m BN(110) on Cc Ga₂Se₃(010)", "family": "junctions of semiconductors and insulators", "design": {"substrate": "Ga2Se3", "film": "BN F-43m", "fit": 1}, "method": "One abrupt interface between two stoichiometric slabs in vacuum, at 0 K, with the film strained to the substrate. Indices are on the axes of each space group's standard setting. Each crystal was relaxed beforehand in r²SCAN+rVV10 in VASP. The learned potential PET-MAD ranked its faces and endings, and with D3 chose the arrangement, and but for magnetic metals and some other magnets set the film's thinning and inner displacements and each slab's far face, which DFT holds as they are. r²SCAN+rVV10 in our DFT code (PAW, 480 eV, dipole correction) relaxed up to 6 Å on each side of the interface, and the same atoms of each slab alone, for up to three pairs of endings. The values are those of the pair with the highest work of separation less the cost of its two cuts, which is the potential's less what the bare slabs gain in DFT. Band edges are those of the unstrained bulk crystals in HSE06, plus any spin–orbit shift from r²SCAN in VASP, lined up by the atoms' potentials in each slab's middle, and followed to the interface along any field there.", "check_against_measurements": {"summary": "The valence offsets were compared with published measurements on 103 pairs, whatever face was measured, and the conduction offsets on 40, many of them derived from measured gaps. They were 0.91 and 0.93 eV off (root mean square). Half of the valence offsets were within 0.38 eV, but 19 missed by over 1 eV, and the worst by 3.9 eV. Sorted afterwards, those with a face that is said to be made neutral by a partly filled plane, or with a warning of a field, did no better than predicting no change, and those with a gap of over 6 eV were about 1.2 eV off. The work and the dipole are unchecked. About a fifth of the library was added after this comparison: most of its magnets, ordered alloys and semimetals, every crystal of over 24 atoms, and those with Pr, Nd or a noble gas.", "properties": {"valence offset": {"bar": "missed, with a mean error in a change of 0.92 eV, against a bar of 0.35 and 1.76 for predicting no change", "least_change_taken_as_resolved": "0.95 eV"}, "conduction offset": {"bar": "missed, with a mean error in a change of 0.70 eV, against a bar of 0.35 and 1.42 for predicting no change", "least_change_taken_as_resolved": "0.95 eV"}}}, "known_limit": "Our DFT code often warns that a k-mesh, which is shifted off Γ, lacks the crystal's symmetry. For 107 bulk crystals with that warning, the HSE06 gaps were within 0.1 eV of VASP's. Its effect on the slabs is untested.", "warnings": ["Nothing tests how far the two crystals would react in time, or whether this interface could be grown. Other faces, endings or oxygen contents can give very different values."], "substrate": {"formula": "Ga2Se3", "space_group": "Cc", "lattice_lengths_A": [6.68, 11.665, 6.658], "face": "(010)", "cells_in_the_ending": 1, "outer_planes_before_relaxing": "GaSe₂, Ga₂Se₂ at 2.0 Å", "on_the_relaxed_bare_face": "each element's outermost atom lies at a depth of 0.0 Å for Se and 0.6 Å for Ga", "hse06_gap_eV": 2.06, "r2scan_rvv10_gap_without_spin_orbit_coupling_eV": 1.6, "spin_orbit_coupling_included": true, "bare_ionisation_energy_eV": 5.81, "bare_electron_affinity_eV": 3.75}, "film": {"formula": "BN", "space_group": "F-43m", "lattice_lengths_A": [3.611, 3.611, 3.611], "face": "(110)", "cells_in_the_ending": 1, "outer_planes_before_relaxing": "BN, BN at 1.3 Å, BN at 2.6 Å", "on_the_relaxed_bare_face": "each element's outermost atom lies at a depth of 0.0 Å for N and 0.2 Å for B", "note": "The lattice lengths are the unstrained crystal's, and the bare levels the strained film's.", "hse06_gap_eV": 5.79, "r2scan_rvv10_gap_without_spin_orbit_coupling_eV": 4.96, "spin_orbit_coupling_included": false, "bare_ionisation_energy_eV": 7.98, "bare_electron_affinity_eV": 2.19}, "fit": "9 cells of BN(110) on 2 of Ga₂Se₃(010), with [1-1-4] along [101], in 84.2 Å² and 278 atoms; the film is strained by +1.5% and +0.0% in the plane and −0.1% along its normal", "values": {"valence_offset_eV": -2.25, "conduction_offset_eV": 1.48, "work_of_separation_J_per_m2": 0.24, "shortest_distance_across_A": 3.05, "interface_dipole_eV": -0.08, "alignment": "straddling (type I), with the lower conduction edge in Ga₂Se₃ and the higher valence edge in Ga₂Se₃"}, "standard_errors": {}, "definitions": {"valence_offset_eV": "The film's valence edge less the substrate's.", "conduction_offset_eV": "The film's conduction edge less the substrate's.", "work_of_separation_J_per_m2": "The energy to part the interface into two relaxed slabs, with the film still strained.", "shortest_distance_across_A": "The shortest distance between an atom of the substrate and one of the film.", "interface_dipole_eV": "How far joining raises the film's levels against the substrate's, from where a common vacuum level puts them."}, "search": ["the learned potential PET-MAD, with D3's dispersion, relaxed 32 placings, and has a work of separation of 0.21 J/m² for this one", "Ga₂Se₃ ends, before relaxing and in one cell of its face, in GaSe₂, Ga₂Se₂ at 2.0 Å", "BN ends, before relaxing and in one cell of its face, in BN, BN at 1.3 Å, BN at 2.6 Å"], "other_endings": [], "bonding": "shortest distance across 3.05 Å (N–Se, the film's atom first); contacts within 1.17 times their covalent radii and 0.7 Å of both atoms' shortest: none", "structure": {"cell_A": [[4.516, 6.327, 0.0], [-8.8, 6.327, 0.0], [0.0, 0.0, 50.4]], "symbols": "Se Se Ga Se Ga Ga Se Ga Se Se Se Se Ga Se Ga Ga Se Ga Se Se Se Se Ga Se Ga Ga Se Ga Se Se Se Se Ga Se Ga Ga Se Ga Se Se Se Se Ga Se Ga Ga Se Ga Se Se Se Se Ga Se Ga Ga Se Ga Se Se Se Se Ga Se Ga Ga Se Ga Se Se Se Se Ga Se Ga Ga Se Ga Se Se B N B N B N B N B N B N B N B N B N B N B N B N B N B N B N B N B N B N B N B N B N B N B N B N B N B N B N B N B N B N B N B N B N B N B N B N B N B N B N B N B N B N B N B N B N B N B N B N B N B N B N B N B N B N B N B N B N B N B N B N B N B N B N B N B N B N B N B N B N B N B N B N B N B N B N B N B N B N B N B N B N B N B N B N B N B N B N B N B N B N B N B N B N B N B N B N B N B N B N", "substrate_atoms": 80, "positions_from_the_learned_potential_A": [[2.2, 5.34, 6.66], [0.12, 2.29, 6.81], [-2.51, 6.4, 7.26], [-5.51, 8.56, 8.64], [-3.2, 9.31, 8.75], [1.28, 6.08, 8.73], [-1.08, 5.41, 8.93], [-6.53, 9.49, 10.67], [2.35, 5.49, 10.74], [0.04, 2.11, 10.76], [-5.43, 8.44, 12.6], [-0.95, 5.5, 12.62], [-3.22, 9.49, 12.67], [2.21, 5.43, 14.48], [-4.25, 12.46, 14.56], [-6.5, 9.3, 14.63], [-0.05, 2.26, 14.71], [-5.48, 6.33, 16.52], [-5.35, 8.66, 16.57], [-1.03, 5.27, 16.59], [2.29, 5.27, 18.43], [0.12, 2.33, 18.45], [-2.15, 6.33, 18.5], [-5.52, 8.59, 20.32], [-3.18, 9.3, 20.39], [1.22, 6.13, 20.46], [-1.12, 5.43, 20.54], [2.25, 3.17, 22.36], [2.38, 5.5, 22.4], [0.04, 2.11, 22.42], [-5.42, 8.4, 24.26], [-1.1, 5.52, 24.21], [-3.22, 9.47, 24.36], [2.37, 5.33, 26.0], [-4.06, 12.42, 26.27], [-6.48, 9.23, 26.3], [-0.02, 2.23, 26.35], [-5.82, 6.47, 28.55], [-5.3, 8.73, 28.29], [-1.02, 5.14, 28.1], [-4.46, 5.34, 6.66], [-2.03, 8.62, 6.81], [4.15, 6.4, 7.26], [1.15, 8.56, 8.64], [-1.06, 2.98, 8.75], [-5.38, 6.08, 8.73], [-3.23, 11.74, 8.93], [-4.39, 3.16, 10.67], [-4.31, 5.49, 10.74], [-2.1, 8.44, 10.76], [1.22, 8.44, 12.6], [-7.61, 5.5, 12.62], [-1.08, 3.17, 12.67], [-4.45, 5.43, 14.48], [-2.1, 6.13, 14.56], [0.15, 9.3, 14.63], [-2.19, 8.59, 14.71], [1.18, 6.33, 16.52], [-3.21, 2.33, 16.57], [-3.18, 11.6, 16.59], [-4.36, 5.27, 18.43], [-2.02, 8.66, 18.45], [4.51, 6.33, 18.5], [1.14, 8.59, 20.32], [-1.03, 2.97, 20.39], [-5.43, 6.13, 20.46], [-3.26, 11.75, 20.54], [0.11, 9.49, 22.36], [-4.28, 5.5, 22.4], [-2.11, 8.44, 22.42], [1.2, 8.5, 24.29], [-7.56, 5.46, 24.26], [-1.07, 3.19, 24.35], [-4.52, 5.49, 26.53], [-2.16, 6.07, 26.26], [0.06, 9.4, 26.29], [-2.22, 8.57, 26.38], [0.87, 6.32, 27.55], [1.28, 8.52, 28.1], [-3.38, 11.77, 28.44], [3.13, 4.76, 43.53], [-4.41, 10.41, 43.74], [-3.61, 10.98, 42.54], [-8.13, 6.21, 42.52], [-7.36, 6.76, 41.19], [-4.36, 10.45, 41.21], [-3.61, 10.97, 39.95], [-8.11, 6.23, 39.95], [2.97, 4.65, 38.67], [-4.36, 10.45, 38.67], [-3.61, 10.97, 37.39], [-8.11, 6.23, 37.39], [-7.36, 6.76, 36.12], [-4.36, 10.45, 36.12], [-3.61, 10.97, 34.84], [-8.11, 6.23, 34.84], [-7.36, 6.76, 33.6], [-4.36, 10.45, 33.58], [-3.61, 10.97, 32.26], [-8.12, 6.21, 32.26], [-7.24, 6.86, 31.24], [-4.4, 10.4, 31.07], [-4.22, 8.97, 43.53], [-2.95, 8.3, 43.74], [-2.15, 8.87, 42.54], [-2.16, 10.43, 42.52], [-5.9, 4.65, 41.19], [-2.9, 8.34, 41.21], [-2.16, 8.87, 39.95], [-2.14, 10.45, 39.95], [-4.38, 8.87, 38.67], [-2.9, 8.34, 38.67], [-2.16, 8.87, 37.39], [-2.14, 10.45, 37.39], [-5.91, 4.65, 36.12], [-2.9, 8.34, 36.12], [-2.16, 8.87, 34.84], [-2.14, 10.45, 34.84], [-5.9, 4.65, 33.59], [-2.91, 8.34, 33.56], [-2.16, 8.86, 32.26], [-2.15, 10.43, 32.27], [-5.76, 4.72, 31.25], [-2.95, 8.3, 31.04], [-7.2, 6.87, 43.53], [-5.94, 6.19, 43.74], [-5.14, 6.76, 42.54], [-5.14, 8.32, 42.52], [-4.37, 8.87, 41.19], [-5.89, 6.23, 41.21], [-5.14, 6.76, 39.95], [-5.12, 8.34, 39.95], [-7.36, 6.76, 38.67], [-5.89, 6.23, 38.67], [-5.14, 6.76, 37.39], [-5.12, 8.34, 37.39], [-4.38, 8.87, 36.12], [-5.89, 6.23, 36.12], [-5.14, 6.76, 34.84], [-5.12, 8.34, 34.84], [-4.38, 8.87, 33.6], [-5.89, 6.23, 33.55], [-5.14, 6.76, 32.25], [-5.15, 8.32, 32.26], [-4.22, 8.98, 31.26], [-5.95, 6.17, 30.95], [-2.77, 6.87, 43.53], [-1.5, 6.19, 43.74], [-0.7, 6.76, 42.54], [-0.7, 8.32, 42.52], [0.07, 8.87, 41.19], [-1.45, 6.23, 41.21], [-0.7, 6.76, 39.95], [-0.68, 8.34, 39.95], [-2.92, 6.76, 38.67], [-1.45, 6.23, 38.67], [-0.7, 6.76, 37.39], [-0.68, 8.34, 37.39], [0.06, 8.87, 36.12], [-1.45, 6.23, 36.12], [-0.7, 6.76, 34.84], [-0.68, 8.34, 34.84], [0.06, 8.87, 33.6], [-1.46, 6.23, 33.59], [-0.7, 6.75, 32.27], [-0.71, 8.32, 32.27], [0.22, 8.96, 31.26], [-1.5, 6.19, 31.07], [-5.75, 4.76, 43.53], [-4.48, 4.08, 43.74], [-3.68, 4.65, 42.54], [-3.69, 6.21, 42.52], [-2.92, 6.76, 41.19], [-4.43, 4.12, 41.21], [-3.69, 4.65, 39.95], [-3.67, 6.23, 39.95], [-5.91, 4.65, 38.67], [-4.44, 4.12, 38.67], [-3.69, 4.65, 37.39], [-3.67, 6.23, 37.39], [-2.92, 6.76, 36.12], [-4.44, 4.12, 36.12], [-3.69, 4.65, 34.84], [-3.67, 6.23, 34.84], [-2.93, 6.76, 33.6], [-4.43, 4.12, 33.57], [-3.69, 4.65, 32.26], [-3.7, 6.21, 32.25], [-2.76, 6.87, 31.27], [-4.5, 4.06, 31.03], [-1.31, 4.76, 43.53], [-0.04, 4.08, 43.74], [0.75, 4.65, 42.54], [0.75, 6.21, 42.52], [1.52, 6.76, 41.19], [0.01, 4.12, 41.21], [0.75, 4.65, 39.95], [0.77, 6.23, 39.95], [-1.47, 4.65, 38.67], [0.0, 4.12, 38.67], [0.75, 4.65, 37.39], [0.77, 6.23, 37.39], [1.52, 6.76, 36.12], [0.0, 4.12, 36.12], [0.75, 4.65, 34.84], [0.77, 6.23, 34.84], [1.52, 6.76, 33.61], [-0.0, 4.12, 33.58], [0.75, 4.64, 32.27], [0.75, 6.21, 32.29], [1.67, 6.86, 31.28], [-0.05, 4.08, 31.05], [0.22, 8.97, 43.53], [1.49, 8.3, 43.74], [-2.23, 2.54, 42.54], [-2.23, 4.1, 42.52], [-1.47, 4.65, 41.19], [1.54, 8.34, 41.21], [-2.24, 2.54, 39.95], [-2.22, 4.12, 39.95], [0.06, 8.87, 38.67], [1.53, 8.34, 38.67], [-2.24, 2.54, 37.39], [-2.22, 4.12, 37.39], [-1.47, 4.65, 36.12], [1.53, 8.34, 36.12], [-2.24, 2.54, 34.84], [-2.22, 4.12, 34.84], [-1.48, 4.65, 33.6], [1.53, 8.34, 33.59], [-2.25, 2.54, 32.28], [-2.24, 4.1, 32.27], [-1.32, 4.76, 31.27], [1.49, 8.29, 31.08], [0.14, 2.65, 43.53], [-7.39, 8.3, 43.74], [-6.59, 8.87, 42.54], [2.21, 4.1, 42.52], [2.97, 4.65, 41.19], [-7.34, 8.34, 41.21], [-6.6, 8.87, 39.95], [2.22, 4.12, 39.95], [-0.02, 2.54, 38.67], [-7.34, 8.34, 38.67], [-6.6, 8.87, 37.39], [2.22, 4.12, 37.39], [2.97, 4.65, 36.12], [-7.34, 8.34, 36.12], [-6.6, 8.87, 34.84], [2.22, 4.12, 34.84], [2.97, 4.65, 33.6], [-7.34, 8.34, 33.57], [-6.6, 8.86, 32.26], [2.2, 4.1, 32.27], [3.13, 4.75, 31.27], [1.38, 1.96, 31.05], [1.67, 6.87, 43.53], [2.94, 6.19, 43.74], [3.74, 6.76, 42.54], [-0.78, 2.0, 42.52], [-0.01, 2.54, 41.19], [2.99, 6.23, 41.21], [3.73, 6.76, 39.95], [-0.76, 2.01, 39.95], [1.52, 6.76, 38.67], [2.99, 6.23, 38.67], [3.73, 6.76, 37.39], [-0.76, 2.01, 37.39], [-0.02, 2.54, 36.12], [2.99, 6.23, 36.12], [3.73, 6.76, 34.84], [-0.76, 2.01, 34.84], [-0.02, 2.54, 33.59], [2.99, 6.23, 33.58], [3.73, 6.76, 32.26], [-0.79, 2.0, 32.27], [0.13, 2.65, 31.27], [2.93, 6.18, 31.04]], "relaxed_positions_A": [[2.2, 5.34, 6.66], [0.12, 2.29, 6.81], [-2.51, 6.4, 7.26], [-5.51, 8.56, 8.64], [-3.2, 9.31, 8.75], [1.28, 6.08, 8.73], [-1.08, 5.41, 8.93], [-6.53, 9.49, 10.67], [2.35, 5.49, 10.74], [0.04, 2.11, 10.76], [-5.43, 8.44, 12.6], [-0.95, 5.5, 12.62], [-3.22, 9.49, 12.67], [2.21, 5.43, 14.48], [-4.25, 12.46, 14.56], [-6.5, 9.3, 14.63], [-0.05, 2.26, 14.71], [-5.48, 6.33, 16.52], [-5.35, 8.66, 16.57], [-1.03, 5.27, 16.59], [2.29, 5.27, 18.43], [0.12, 2.33, 18.45], [-2.15, 6.33, 18.5], [-5.52, 8.59, 20.32], [-3.18, 9.3, 20.39], [1.22, 6.13, 20.46], [-1.12, 5.43, 20.54], [2.25, 3.17, 22.36], [2.38, 5.5, 22.4], [0.04, 2.11, 22.42], [-5.44, 8.42, 24.26], [-1.0, 5.5, 24.18], [-3.23, 9.5, 24.32], [2.29, 5.39, 26.09], [-4.15, 12.43, 26.29], [-6.52, 9.3, 26.28], [-0.04, 2.25, 26.39], [-5.8, 6.42, 27.93], [-5.28, 8.66, 28.21], [-1.17, 5.16, 28.12], [-4.46, 5.34, 6.66], [-2.03, 8.62, 6.81], [4.15, 6.4, 7.26], [1.15, 8.56, 8.64], [-1.06, 2.98, 8.75], [-5.38, 6.08, 8.73], [-3.23, 11.74, 8.93], [-4.39, 3.16, 10.67], [-4.31, 5.49, 10.74], [-2.1, 8.44, 10.76], [1.22, 8.44, 12.6], [-7.61, 5.5, 12.62], [-1.08, 3.17, 12.67], [-4.45, 5.43, 14.48], [-2.1, 6.13, 14.56], [0.15, 9.3, 14.63], [-2.19, 8.59, 14.71], [1.18, 6.33, 16.52], [-3.21, 2.33, 16.57], [-3.18, 11.6, 16.59], [-4.36, 5.27, 18.43], [-2.02, 8.66, 18.45], [4.51, 6.33, 18.5], [1.14, 8.59, 20.32], [-1.03, 2.97, 20.39], [-5.43, 6.13, 20.46], [-3.26, 11.75, 20.54], [0.11, 9.49, 22.36], [-4.28, 5.5, 22.4], [-2.11, 8.44, 22.42], [1.23, 8.44, 24.25], [-7.65, 5.5, 24.27], [-1.06, 3.17, 24.34], [-4.49, 5.41, 26.16], [-2.12, 6.09, 26.16], [0.08, 9.29, 26.22], [-2.23, 8.56, 26.34], [0.76, 6.34, 27.67], [1.21, 8.56, 28.16], [-3.29, 11.73, 28.42], [3.13, 4.75, 43.64], [-4.4, 10.4, 43.86], [-3.6, 10.97, 42.65], [-8.12, 6.2, 42.64], [-7.35, 6.75, 41.31], [-4.35, 10.44, 41.33], [-3.6, 10.97, 40.06], [-8.1, 6.22, 40.06], [2.98, 4.64, 38.79], [-4.35, 10.44, 38.79], [-3.6, 10.97, 37.51], [-8.1, 6.22, 37.51], [-7.35, 6.75, 36.24], [-4.35, 10.44, 36.24], [-3.6, 10.97, 34.96], [-8.1, 6.22, 34.96], [-7.35, 6.75, 33.7], [-4.34, 10.44, 33.7], [-3.6, 10.98, 32.36], [-8.11, 6.21, 32.38], [-7.21, 6.85, 31.34], [-4.4, 10.4, 31.18], [-4.21, 8.97, 43.64], [-2.94, 8.29, 43.86], [-2.15, 8.86, 42.65], [-2.15, 10.42, 42.64], [-5.9, 4.64, 41.31], [-2.89, 8.33, 41.33], [-2.15, 8.86, 40.06], [-2.13, 10.44, 40.06], [-4.37, 8.86, 38.79], [-2.9, 8.33, 38.79], [-2.15, 8.86, 37.51], [-2.13, 10.44, 37.51], [-5.9, 4.64, 36.24], [-2.9, 8.33, 36.24], [-2.15, 8.86, 34.96], [-2.13, 10.44, 34.96], [-5.89, 4.64, 33.71], [-2.89, 8.33, 33.7], [-2.14, 8.86, 32.36], [-2.15, 10.43, 32.38], [-5.75, 4.74, 31.36], [-2.94, 8.29, 31.16], [-7.2, 6.86, 43.64], [-5.93, 6.18, 43.86], [-5.13, 6.75, 42.65], [-5.13, 8.31, 42.64], [-4.37, 8.86, 41.31], [-5.88, 6.22, 41.33], [-5.14, 6.75, 40.06], [-5.12, 8.33, 40.06], [-7.35, 6.75, 38.79], [-5.88, 6.22, 38.79], [-5.14, 6.75, 37.51], [-5.12, 8.33, 37.51], [-4.37, 8.86, 36.24], [-5.88, 6.22, 36.24], [-5.14, 6.75, 34.96], [-5.12, 8.33, 34.96], [-4.36, 8.86, 33.7], [-5.88, 6.22, 33.69], [-5.12, 6.75, 32.36], [-5.13, 8.31, 32.38], [-4.22, 8.96, 31.36], [-5.92, 6.18, 31.14], [-2.76, 6.86, 43.64], [-1.49, 6.18, 43.86], [-0.69, 6.75, 42.65], [-0.69, 8.31, 42.64], [0.07, 8.86, 41.31], [-1.44, 6.22, 41.33], [-0.7, 6.75, 40.06], [-0.68, 8.33, 40.06], [-2.92, 6.75, 38.79], [-1.44, 6.22, 38.79], [-0.7, 6.75, 37.51], [-0.68, 8.33, 37.51], [0.07, 8.86, 36.24], [-1.44, 6.22, 36.24], [-0.7, 6.75, 34.96], [-0.68, 8.33, 34.96], [0.07, 8.86, 33.7], [-1.43, 6.22, 33.7], [-0.69, 6.76, 32.37], [-0.69, 8.32, 32.39], [0.22, 8.96, 31.37], [-1.48, 6.19, 31.18], [-5.74, 4.75, 43.64], [-4.48, 4.07, 43.86], [-3.68, 4.64, 42.65], [-3.68, 6.2, 42.64], [-2.91, 6.75, 41.31], [-4.43, 4.11, 41.33], [-3.68, 4.64, 40.06], [-3.66, 6.22, 40.06], [-5.9, 4.64, 38.79], [-4.43, 4.11, 38.79], [-3.68, 4.64, 37.51], [-3.66, 6.22, 37.51], [-2.92, 6.75, 36.24], [-4.43, 4.11, 36.24], [-3.68, 4.64, 34.96], [-3.66, 6.22, 34.96], [-2.9, 6.75, 33.7], [-4.42, 4.11, 33.69], [-3.67, 4.64, 32.36], [-3.67, 6.2, 32.38], [-2.75, 6.86, 31.37], [-4.47, 4.07, 31.15], [-1.3, 4.75, 43.64], [-0.04, 4.07, 43.86], [0.76, 4.64, 42.65], [0.76, 6.2, 42.64], [1.53, 6.75, 41.31], [0.01, 4.11, 41.33], [0.76, 4.64, 40.06], [0.78, 6.22, 40.06], [-1.46, 4.64, 38.79], [0.01, 4.11, 38.79], [0.76, 4.64, 37.51], [0.78, 6.22, 37.51], [1.52, 6.75, 36.24], [0.01, 4.11, 36.24], [0.76, 4.64, 34.96], [0.78, 6.22, 34.96], [1.53, 6.76, 33.71], [0.01, 4.11, 33.69], [0.77, 4.64, 32.36], [0.76, 6.21, 32.39], [1.68, 6.85, 31.38], [-0.03, 4.07, 31.16], [0.23, 8.97, 43.64], [1.49, 8.29, 43.86], [-2.22, 2.53, 42.65], [-2.23, 4.1, 42.64], [-1.46, 4.64, 41.31], [1.54, 8.33, 41.33], [-2.23, 2.53, 40.06], [-2.21, 4.11, 40.06], [0.07, 8.86, 38.79], [1.54, 8.33, 38.79], [-2.23, 2.53, 37.51], [-2.21, 4.11, 37.51], [-1.46, 4.64, 36.24], [1.54, 8.33, 36.24], [-2.23, 2.53, 34.96], [-2.21, 4.11, 34.96], [-1.46, 4.65, 33.71], [1.54, 8.34, 33.7], [-2.22, 2.54, 32.37], [-2.22, 4.1, 32.39], [-1.3, 4.75, 31.37], [1.5, 8.29, 31.18], [0.15, 2.64, 43.64], [-7.38, 8.29, 43.86], [-6.58, 8.86, 42.65], [2.21, 4.1, 42.64], [2.98, 4.64, 41.31], [-7.33, 8.33, 41.33], [-6.59, 8.86, 40.06], [2.23, 4.11, 40.06], [-0.01, 2.53, 38.79], [-7.34, 8.33, 38.79], [-6.59, 8.86, 37.51], [2.23, 4.11, 37.51], [2.98, 4.64, 36.24], [-7.34, 8.33, 36.24], [-6.59, 8.86, 34.96], [2.23, 4.11, 34.96], [2.98, 4.64, 33.71], [-7.33, 8.33, 33.69], [-6.58, 8.86, 32.36], [2.21, 4.09, 32.38], [3.12, 4.74, 31.37], [1.42, 1.96, 31.16], [1.68, 6.86, 43.64], [2.95, 6.18, 43.86], [3.75, 6.75, 42.65], [-0.77, 1.99, 42.64], [-0.0, 2.53, 41.31], [3.0, 6.22, 41.33], [3.74, 6.75, 40.06], [-0.75, 2.0, 40.06], [1.52, 6.75, 38.79], [3.0, 6.22, 38.79], [3.74, 6.75, 37.51], [-0.75, 2.0, 37.51], [-0.01, 2.53, 36.24], [3.0, 6.22, 36.24], [3.74, 6.75, 34.96], [-0.75, 2.0, 34.96], [0.0, 2.53, 33.7], [3.01, 6.22, 33.69], [3.76, 6.75, 32.35], [-0.77, 1.99, 32.38], [0.15, 2.63, 31.36], [2.94, 6.18, 31.16]], "largest_force_eV_per_A": 0.194}, "run_times": ["structure search with the learned potential PET-MAD and D3 (278 atoms): 912 s on 16 vCPUs (Intel Xeon).", "r²SCAN+rVV10 potentials and edges of a bulk crystal in our DFT code, 2 runs (2 to 10 atoms): 5 to 39 s each on 16 vCPUs (AMD EPYC).", "HSE06 band edges of a bulk crystal in our DFT code, 2 runs (2 to 10 atoms): 6 to 19 s each on 16 vCPUs (AMD EPYC).", "r²SCAN+rVV10 relaxation of a slab in our DFT code, 3 runs (80 to 278 atoms): 46 to 1,419 s each on 16 vCPUs (AMD EPYC, Intel Xeon).", "r²SCAN+rVV10 single point of a slab in our DFT code, 3 runs (80 to 278 atoms): 67 to 280 s each on 16 vCPUs (AMD EPYC)."]}